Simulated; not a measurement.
{"material": "P-1 In₄Sn₃O₁₂(01-1) on Fm-3m ScN(100)", "family": "junctions of semiconductors and insulators", "design": {"substrate": "ScN", "film": "In4Sn3O12", "fit": 1}, "method": "One abrupt interface between two stoichiometric slabs in vacuum, at 0 K, with the film strained to the substrate. Indices are on the axes of each space group's standard setting. Each crystal was relaxed beforehand in r²SCAN+rVV10 in VASP. The learned potential PET-MAD ranked its faces and endings, and with D3 chose the arrangement, and but for magnetic metals and some other magnets set the film's thinning and inner displacements and each slab's far face, which DFT holds as they are. r²SCAN+rVV10 in our DFT code (PAW, 480 eV, dipole correction) relaxed up to 6 Å on each side of the interface, and the same atoms of each slab alone, for up to three pairs of endings. The values are those of the pair with the highest work of separation less the cost of its two cuts, which is the potential's less what the bare slabs gain in DFT. Band edges are those of the unstrained bulk crystals in HSE06, plus any spin–orbit shift from r²SCAN in VASP, lined up by the atoms' potentials in each slab's middle, and followed to the interface along any field there.", "check_against_measurements": {"summary": "The valence offsets were compared with published measurements on 103 pairs, whatever face was measured, and the conduction offsets on 40, many of them derived from measured gaps. They were 0.91 and 0.93 eV off (root mean square). Half of the valence offsets were within 0.38 eV, but 19 missed by over 1 eV, and the worst by 3.9 eV. Sorted afterwards, those with a face that is said to be made neutral by a partly filled plane, or with a warning of a field, did no better than predicting no change, and those with a gap of over 6 eV were about 1.2 eV off. The work and the dipole are unchecked. About a fifth of the library was added after this comparison: most of its magnets, ordered alloys and semimetals, every crystal of over 24 atoms, and those with Pr, Nd or a noble gas.", "properties": {"valence offset": {"bar": "missed, with a mean error in a change of 0.92 eV, against a bar of 0.35 and 1.76 for predicting no change", "least_change_taken_as_resolved": "0.95 eV"}, "conduction offset": {"bar": "missed, with a mean error in a change of 0.70 eV, against a bar of 0.35 and 1.42 for predicting no change", "least_change_taken_as_resolved": "0.95 eV"}}}, "known_limit": "Our DFT code often warns that a k-mesh, which is shifted off Γ, lacks the crystal's symmetry. For 107 bulk crystals with that warning, the HSE06 gaps were within 0.1 eV of VASP's. Its effect on the slabs is untested.", "warnings": ["Only those faces of In₄Sn₃O₁₂ that have small cells were tried, so it may have one of lower energy.", "In₄Sn₃O₁₂ is an ordered cell, which stands for a crystal whose mixed atoms are usually disordered.", "Nothing tests how far the two crystals would react in time, or whether this interface could be grown. Other faces, endings or oxygen contents can give very different values."], "caution": "Some of these results are doubtful; see the notes after them.", "substrate": {"formula": "ScN", "space_group": "Fm-3m", "lattice_lengths_A": [4.503, 4.503, 4.503], "face": "(100)", "cells_in_the_ending": 1, "outer_planes_before_relaxing": "ScN, ScN at 2.3 Å", "on_the_relaxed_bare_face": "each element's outermost atom lies at a depth of 0.0 Å for N and 0.0 Å for Sc", "hse06_gap_eV": 0.92, "r2scan_rvv10_gap_without_spin_orbit_coupling_eV": 0.32, "spin_orbit_coupling_included": false, "bare_ionisation_energy_eV": 4.22, "bare_electron_affinity_eV": 3.29}, "film": {"formula": "In4Sn3O12", "space_group": "P-1", "lattice_lengths_A": [6.178, 6.266, 12.492], "face": "(01-1)", "cells_in_the_ending": 1, "outer_planes_before_relaxing": "O₂, O₃ at 0.4 Å, In₃O at 0.9 Å, InSn₃ at 1.2 Å", "on_the_relaxed_bare_face": "each element's outermost atom lies at a depth of 0.0 Å for O, 0.8 Å for In and 1.0 Å for Sn", "note": "The lattice lengths are the unstrained crystal's, and the bare levels the strained film's.", "hse06_gap_eV": 2.78, "r2scan_rvv10_gap_without_spin_orbit_coupling_eV": 1.78, "spin_orbit_coupling_included": true, "bare_ionisation_energy_eV": 7.99, "bare_electron_affinity_eV": 5.21}, "fit": "1 cell of In₄Sn₃O₁₂(01-1) on 8 of ScN(100), with [100] along [011], in 81.1 Å² and 312 atoms; the film is strained by +3.1% and +0.7% in the plane and −2.2% along its normal", "values": {"valence_offset_eV": -2.75, "conduction_offset_eV": -0.89, "work_of_separation_J_per_m2": 1.59, "shortest_distance_across_A": 2.11, "interface_dipole_eV": 1.03, "alignment": "staggered (type II), with the lower conduction edge in In₄Sn₃O₁₂ and the higher valence edge in ScN"}, "standard_errors": {"work_of_separation_J_per_m2": 0.02, "valence_offset_eV": 0.2, "conduction_offset_eV": 0.2, "interface_dipole_eV": 0.2, "shortest_distance_across_A": 0.04}, "definitions": {"valence_offset_eV": "The film's valence edge less the substrate's.", "conduction_offset_eV": "The film's conduction edge less the substrate's.", "work_of_separation_J_per_m2": "The energy to part the interface into two relaxed slabs, with the film still strained.", "shortest_distance_across_A": "The shortest distance between an atom of the substrate and one of the film.", "interface_dipole_eV": "How far joining raises the film's levels against the substrate's, from where a common vacuum level puts them.", "standard_errors": "Rough allowances for tied endings, a field in a slab, charge in r²SCAN's bands or a semimetal's gap on the k-mesh. They aren't statistical, and leave out the method's own error."}, "search": ["the learned potential PET-MAD, with D3's dispersion, relaxed 32 placings of 2 pairs of endings, and has a work of separation of 1.83 J/m² for this one", "ScN ends, before relaxing and in one cell of its face, in ScN, ScN at 2.3 Å", "In₄Sn₃O₁₂ ends, before relaxing and in one cell of its face, in O₂, O₃ at 0.4 Å, In₃O at 0.9 Å, InSn₃ at 1.2 Å"], "other_endings": ["in the same DFT with In₄Sn₃O₁₂ ending in O₄, O₂ at 0.6 Å, InSn₃ at 0.9 Å, In₃O at 1.2 Å, which ranks 0.01 J/m² behind: valence offset −2.81 eV, conduction offset −0.95 eV, dipole +1.11 eV and work of separation 1.55 J/m², with a bare ionisation energy of 8.13 eV for In₄Sn₃O₁₂ and O–Sc nearest across (its joined cell's furthest atom, of O, moved 0.93 Å; less sure, for a field in a slab and charge in r²SCAN's own bands)", "another pair of endings ties with the first, in this ranking or in the potential's alone, so its values could have come first"], "bonding": "shortest distance across 2.11 Å (O–Sc, the film's atom first); contacts within 1.17 times their covalent radii and 0.7 Å of both atoms' shortest: O–Sc 8.6 per nm² at 2.11–2.52 Å, Sn–N 1.2 per nm² at 2.27 Å, In–N 1.2 per nm² at 2.36 Å, In–Sc 1.2 per nm² at 3.37 Å", "structure": {"cell_A": [[-6.369, 0.0, 0.0], [-3.184, -12.738, 0.0], [0.0, 0.0, 57.6]], "symbols": "Sc N Sc N Sc N Sc N Sc N Sc N Sc N Sc N Sc N Sc N Sc N Sc N Sc N Sc N Sc N Sc N Sc N Sc N Sc N Sc N Sc N Sc N Sc N Sc N Sc N Sc N Sc N Sc N Sc N Sc N Sc N Sc N Sc N Sc N Sc N Sc N Sc N Sc N Sc N Sc N Sc N Sc N Sc N Sc N Sc N Sc N Sc N Sc N Sc N Sc N Sc N Sc N Sc N Sc N Sc N Sc N Sc N Sc N Sc N Sc N Sc N Sc N Sc N Sc N Sc N Sc N Sc N Sc N Sc N Sc N Sc N Sc N Sc N Sc N Sc N Sc N Sc N Sc N Sc N Sc N O O O O O O In In In Sn Sn Sn In O O O O O O O O O O O O In Sn Sn Sn In In In O O O O O O O O O O O O In In In Sn Sn Sn In O O O O O O O O O O O O In Sn Sn Sn In In In O O O O O O O O O O O O In In In Sn Sn Sn In O O O O O O O O O O O O In Sn Sn Sn In In In O O O O O O O O O O O O In In In Sn Sn Sn In O O O O O O O O O O O O In Sn Sn Sn In In In O O O O O O", "substrate_atoms": 160, "positions_from_the_learned_potential_A": [[-4.78, -7.96, 6.83], [-6.37, -9.55, 6.8], [-6.37, -9.55, 9.0], [-4.78, -7.96, 8.99], [-4.78, -7.96, 11.22], [-6.37, -9.55, 11.22], [-6.37, -9.55, 13.47], [-4.78, -7.96, 13.47], [-4.78, -7.96, 15.72], [-6.37, -9.55, 15.72], [-6.37, -9.55, 17.98], [-4.78, -7.96, 17.98], [-4.78, -7.96, 20.23], [-6.37, -9.55, 20.23], [-6.36, -9.56, 22.46], [-4.77, -7.97, 22.44], [-4.77, -7.95, 24.71], [-6.39, -9.54, 24.7], [-6.3, -9.59, 26.92], [-4.73, -7.95, 26.89], [-4.78, -4.78, 6.83], [-6.37, -6.37, 6.8], [-6.37, -6.37, 9.0], [-4.78, -4.78, 8.99], [-4.78, -4.78, 11.22], [-6.37, -6.37, 11.22], [-6.37, -6.37, 13.47], [-4.78, -4.78, 13.47], [-4.78, -4.78, 15.72], [-6.37, -6.37, 15.72], [-6.37, -6.37, 17.98], [-4.78, -4.78, 17.98], [-4.78, -4.78, 20.23], [-6.37, -6.37, 20.23], [-6.36, -6.37, 22.45], [-4.78, -4.79, 22.41], [-4.8, -4.76, 24.65], [-6.38, -6.4, 24.64], [-6.36, -6.28, 26.92], [-4.84, -4.82, 26.73], [-4.78, -1.59, 6.83], [-6.37, -3.19, 6.8], [-6.37, -3.18, 9.0], [-4.78, -1.59, 8.99], [-4.78, -1.59, 11.22], [-6.37, -3.18, 11.22], [-6.37, -3.18, 13.47], [-4.78, -1.59, 13.47], [-4.78, -1.59, 15.72], [-6.37, -3.18, 15.72], [-6.37, -3.18, 17.98], [-4.78, -1.59, 17.98], [-4.78, -1.59, 20.23], [-6.37, -3.18, 20.23], [-6.37, -3.17, 22.44], [-4.78, -1.58, 22.43], [-4.78, -1.6, 24.7], [-6.37, -3.16, 24.62], [-6.41, -3.16, 26.91], [-4.78, -1.65, 26.9], [-7.96, -7.96, 6.83], [-3.18, -9.55, 6.8], [-3.18, -9.55, 9.0], [-7.96, -7.96, 8.99], [-7.96, -7.96, 11.22], [-3.18, -9.55, 11.22], [-3.18, -9.55, 13.47], [-7.96, -7.96, 13.47], [-7.96, -7.96, 15.72], [-3.18, -9.55, 15.72], [-3.18, -9.55, 17.98], [-7.96, -7.96, 17.98], [-7.96, -7.96, 20.23], [-3.18, -9.55, 20.23], [-3.18, -9.56, 22.47], [-7.96, -7.97, 22.46], [-7.94, -7.96, 24.66], [-3.14, -9.53, 24.72], [-3.16, -9.52, 26.96], [-7.91, -7.93, 27.19], [-1.59, -4.78, 6.83], [-3.18, -6.37, 6.8], [-3.18, -6.37, 9.0], [-1.59, -4.78, 8.99], [-1.59, -4.78, 11.22], [-3.18, -6.37, 11.22], [-3.18, -6.37, 13.47], [-1.59, -4.78, 13.47], [-1.59, -4.78, 15.72], [-3.18, -6.37, 15.72], [-3.18, -6.37, 17.98], [-1.59, -4.78, 17.98], [-1.59, -4.78, 20.23], [-3.18, -6.37, 20.23], [-3.19, -6.37, 22.45], [-1.6, -4.78, 22.41], [-1.58, -4.77, 24.65], [-3.17, -6.4, 24.69], [-3.2, -6.29, 26.85], [-1.58, -4.78, 26.72], [-1.59, -1.59, 6.83], [-3.18, -3.19, 6.8], [-3.18, -3.18, 9.0], [-1.59, -1.59, 8.99], [-1.59, -1.59, 11.22], [-3.18, -3.18, 11.22], [-3.18, -3.18, 13.47], [-1.59, -1.59, 13.47], [-1.59, -1.59, 15.72], [-3.18, -3.18, 15.72], [-3.18, -3.18, 17.98], [-1.59, -1.59, 17.98], [-1.59, -1.59, 20.23], [-3.18, -3.18, 20.23], [-3.19, -3.18, 22.45], [-1.59, -1.58, 22.42], [-1.61, -1.59, 24.67], [-3.2, -3.19, 24.63], [-3.17, -3.27, 26.89], [-1.62, -1.54, 26.76], [-4.78, -11.15, 6.83], [-3.18, -0.0, 6.8], [-6.37, -12.74, 9.0], [-4.78, -11.15, 8.99], [-4.78, -11.15, 11.22], [-6.37, -12.74, 11.22], [-6.37, -12.74, 13.47], [-4.78, -11.15, 13.47], [-4.78, -11.15, 15.72], [-6.37, -12.74, 15.72], [-6.37, -12.74, 17.98], [-4.78, -11.15, 17.98], [-4.78, -11.15, 20.23], [-6.37, -12.74, 20.23], [-6.38, -12.74, 22.46], [-4.77, -11.13, 22.44], [-4.78, -11.14, 24.69], [-6.39, -12.73, 24.66], [-3.18, -0.1, 26.97], [-4.77, -11.06, 26.8], [-7.96, -11.15, 6.83], [-6.37, -0.0, 6.8], [-9.55, -12.74, 9.0], [-7.96, -11.15, 8.99], [-7.96, -11.15, 11.22], [0.0, 0.0, 11.22], [-3.18, -12.74, 13.47], [-7.96, -11.15, 13.47], [-7.96, -11.15, 15.72], [-3.18, -12.74, 15.72], [-9.55, -12.74, 17.98], [-7.96, -11.15, 17.98], [-7.96, -11.15, 20.23], [-9.55, -12.74, 20.23], [-9.55, -12.73, 22.46], [-7.96, -11.14, 22.45], [-7.95, -11.16, 24.73], [-3.19, -12.72, 24.69], [-3.26, -12.71, 26.88], [-7.99, -11.24, 26.97], [-6.76, -2.7, 50.73], [-3.39, -4.52, 50.8], [-3.47, -0.92, 50.47], [-6.97, -6.47, 50.53], [-6.87, -9.74, 50.4], [-3.31, -8.05, 50.35], [-5.79, -4.51, 50.05], [-5.57, -8.03, 50.0], [-5.57, -1.16, 49.78], [-8.83, -9.85, 49.78], [-6.0, -11.86, 49.69], [-2.53, -6.07, 49.82], [-2.42, -2.74, 49.87], [-8.15, -11.78, 49.5], [-4.47, -10.39, 49.51], [-1.15, -0.47, 49.16], [-4.65, -6.1, 49.09], [-4.73, -2.98, 48.96], [-1.39, -4.48, 48.93], [-5.73, -8.26, 47.94], [-8.68, -9.65, 47.79], [-2.46, -6.67, 47.76], [-5.99, -11.88, 47.65], [-2.59, -2.22, 47.55], [-5.48, -0.84, 47.36], [-4.72, -9.96, 47.17], [-4.49, -6.54, 47.07], [-1.26, -0.71, 47.11], [-4.58, -2.72, 46.99], [-7.95, -11.54, 46.92], [-1.6, -4.58, 46.87], [-7.58, -8.08, 46.77], [-3.81, -4.62, 46.62], [-6.53, -3.08, 46.37], [-6.38, -6.15, 46.38], [-3.68, -11.55, 46.3], [-3.95, -8.27, 46.04], [-6.61, -9.87, 45.96], [-1.55, -0.9, 45.1], [-4.23, -2.51, 45.01], [-7.68, -11.98, 44.77], [-1.75, -4.65, 44.69], [-7.92, -7.72, 44.68], [-4.3, -6.17, 44.44], [-6.91, -2.68, 44.28], [-6.51, -6.18, 44.23], [-3.42, -11.97, 44.12], [-3.5, -8.08, 44.07], [-6.88, -10.09, 43.98], [-3.63, -4.24, 44.0], [-3.44, -0.83, 43.9], [-2.64, -9.95, 43.75], [-5.49, -8.56, 43.54], [-5.37, -11.52, 43.4], [-5.67, -4.14, 43.34], [-5.93, -1.11, 43.22], [-2.44, -2.61, 43.13], [-6.73, -6.32, 42.17], [-3.24, -7.82, 42.08], [-3.5, -4.78, 41.96], [-6.98, -10.14, 41.89], [-3.68, -0.36, 41.76], [-3.35, -11.71, 41.55], [-5.73, -8.1, 41.4], [-5.54, -4.68, 41.29], [-5.47, -11.58, 41.31], [-5.67, -0.85, 41.22], [-2.57, -9.7, 41.18], [-2.67, -2.75, 41.07], [-2.26, -6.24, 41.01], [-4.87, -2.76, 40.86], [-1.26, -1.2, 40.62], [-7.42, -4.27, 40.61], [-4.68, -9.68, 40.53], [-4.93, -6.41, 40.29], [-7.61, -8.02, 40.19], [-5.78, -11.79, 39.33], [-5.28, -0.66, 39.24], [-8.72, -10.13, 39.0], [-2.79, -2.8, 38.92], [-2.59, -5.87, 38.91], [-5.34, -4.31, 38.67], [-1.59, -0.83, 38.51], [-1.18, -4.32, 38.46], [-4.46, -10.11, 38.35], [-4.54, -6.22, 38.3], [-7.92, -8.23, 38.21], [-4.67, -2.39, 38.23], [-7.67, -11.71, 38.13], [-3.68, -8.1, 37.98], [-6.53, -6.71, 37.77], [-6.41, -9.67, 37.63], [-6.71, -2.29, 37.57], [-3.79, -11.99, 37.45], [-3.48, -0.75, 37.36], [-1.4, -4.46, 36.39], [-4.28, -5.96, 36.31], [-4.54, -2.93, 36.19], [-8.03, -8.29, 36.12], [-7.91, -11.25, 35.99], [-4.39, -9.86, 35.78], [-6.77, -6.24, 35.63], [-6.58, -2.83, 35.52], [-6.52, -9.72, 35.54], [-3.53, -11.73, 35.45], [-3.61, -7.84, 35.4], [-3.71, -0.89, 35.3], [-3.3, -4.39, 35.24], [-5.92, -0.9, 35.09], [-5.48, -12.08, 34.85], [-2.1, -2.42, 34.84], [-5.72, -7.83, 34.76], [-5.98, -4.56, 34.52], [-2.29, -6.16, 34.42], [-6.76, -9.9, 33.52], [-3.01, -11.55, 33.5], [-3.38, -8.28, 33.21], [-3.85, -0.85, 33.12], [-3.65, -3.96, 33.16], [-6.42, -2.49, 32.89], [-5.86, -11.71, 32.74], [-2.26, -2.42, 32.74], [-5.51, -8.27, 32.53], [-5.58, -4.36, 32.59], [-2.54, -6.47, 32.41], [-5.76, -0.57, 32.55], [-8.67, -9.88, 32.44], [-4.67, -6.25, 32.18], [-7.53, -5.01, 31.94], [-7.59, -8.06, 31.62], [-1.4, -0.42, 31.87], [-4.62, -10.22, 31.7], [-7.66, -11.4, 31.42], [-2.45, -2.57, 30.69], [-5.32, -4.1, 30.63], [-5.58, -0.98, 30.54], [-2.66, -6.48, 30.18], [-2.76, -9.47, 29.26], [-5.32, -8.05, 30.21], [-1.46, -4.42, 29.85], [-1.29, -1.05, 29.87], [-7.54, -7.95, 29.47], [-4.65, -9.98, 29.73], [-4.68, -5.98, 29.9], [-7.95, -11.63, 29.37], [-4.44, -2.45, 29.59], [-3.78, -11.96, 29.2], [-6.54, -9.95, 29.05], [-3.17, -0.44, 29.1], [-6.62, -6.06, 29.05], [-6.77, -2.72, 28.94], [-3.32, -4.11, 28.8]], "relaxed_positions_A": [[-4.78, -7.96, 6.83], [-6.37, -9.55, 6.8], [-6.37, -9.55, 9.0], [-4.78, -7.96, 8.99], [-4.78, -7.96, 11.22], [-6.37, -9.55, 11.22], [-6.37, -9.55, 13.47], [-4.78, -7.96, 13.47], [-4.78, -7.96, 15.72], [-6.37, -9.55, 15.72], [-6.37, -9.55, 17.98], [-4.78, -7.96, 17.98], [-4.78, -7.96, 20.23], [-6.37, -9.55, 20.23], [-6.36, -9.56, 22.47], [-4.77, -7.97, 22.47], [-4.77, -7.95, 24.73], [-6.39, -9.55, 24.75], [-6.29, -9.58, 26.96], [-4.73, -7.96, 26.94], [-4.78, -4.78, 6.83], [-6.37, -6.37, 6.8], [-6.37, -6.37, 9.0], [-4.78, -4.78, 8.99], [-4.78, -4.78, 11.22], [-6.37, -6.37, 11.22], [-6.37, -6.37, 13.47], [-4.78, -4.78, 13.47], [-4.78, -4.78, 15.72], [-6.37, -6.37, 15.72], [-6.37, -6.37, 17.98], [-4.78, -4.78, 17.98], [-4.78, -4.78, 20.23], [-6.37, -6.37, 20.23], [-6.36, -6.37, 22.46], [-4.77, -4.79, 22.44], [-4.79, -4.76, 24.68], [-6.38, -6.41, 24.67], [-6.35, -6.29, 26.94], [-4.83, -4.83, 26.77], [-4.78, -1.59, 6.83], [-6.37, -3.19, 6.8], [-6.37, -3.18, 9.0], [-4.78, -1.59, 8.99], [-4.78, -1.59, 11.22], [-6.37, -3.18, 11.22], [-6.37, -3.18, 13.47], [-4.78, -1.59, 13.47], [-4.78, -1.59, 15.72], [-6.37, -3.18, 15.72], [-6.37, -3.18, 17.98], [-4.78, -1.59, 17.98], [-4.78, -1.59, 20.23], [-6.37, -3.18, 20.23], [-6.37, -3.17, 22.46], [-4.78, -1.59, 22.47], [-4.78, -1.61, 24.72], [-6.37, -3.16, 24.66], [-6.4, -3.18, 26.94], [-4.76, -1.68, 27.01], [-7.96, -7.96, 6.83], [-3.18, -9.55, 6.8], [-3.18, -9.55, 9.0], [-7.96, -7.96, 8.99], [-7.96, -7.96, 11.22], [-3.18, -9.55, 11.22], [-3.18, -9.55, 13.47], [-7.96, -7.96, 13.47], [-7.96, -7.96, 15.72], [-3.18, -9.55, 15.72], [-3.18, -9.55, 17.98], [-7.96, -7.96, 17.98], [-7.96, -7.96, 20.23], [-3.18, -9.55, 20.23], [-3.18, -9.56, 22.48], [-7.96, -7.97, 22.48], [-7.94, -7.96, 24.67], [-3.14, -9.54, 24.76], [-3.17, -9.52, 26.98], [-7.92, -7.93, 27.25], [-1.59, -4.78, 6.83], [-3.18, -6.37, 6.8], [-3.18, -6.37, 9.0], [-1.59, -4.78, 8.99], [-1.59, -4.78, 11.22], [-3.18, -6.37, 11.22], [-3.18, -6.37, 13.47], [-1.59, -4.78, 13.47], [-1.59, -4.78, 15.72], [-3.18, -6.37, 15.72], [-3.18, -6.37, 17.98], [-1.59, -4.78, 17.98], [-1.59, -4.78, 20.23], [-3.18, -6.37, 20.23], [-3.19, -6.37, 22.46], [-1.59, -4.78, 22.43], [-1.58, -4.78, 24.68], [-3.17, -6.4, 24.73], [-3.19, -6.3, 26.89], [-1.57, -4.78, 26.77], [-1.59, -1.59, 6.83], [-3.18, -3.19, 6.8], [-3.18, -3.18, 9.0], [-1.59, -1.59, 8.99], [-1.59, -1.59, 11.22], [-3.18, -3.18, 11.22], [-3.18, -3.18, 13.47], [-1.59, -1.59, 13.47], [-1.59, -1.59, 15.72], [-3.18, -3.18, 15.72], [-3.18, -3.18, 17.98], [-1.59, -1.59, 17.98], [-1.59, -1.59, 20.23], [-3.18, -3.18, 20.23], [-3.18, -3.18, 22.46], [-1.59, -1.58, 22.44], [-1.6, -1.59, 24.7], [-3.2, -3.19, 24.67], [-3.16, -3.28, 26.92], [-1.61, -1.54, 26.82], [-4.78, -11.15, 6.83], [-3.18, -0.0, 6.8], [-6.37, -12.74, 9.0], [-4.78, -11.15, 8.99], [-4.78, -11.15, 11.22], [-6.37, -12.74, 11.22], [-6.37, -12.74, 13.47], [-4.78, -11.15, 13.47], [-4.78, -11.15, 15.72], [-6.37, -12.74, 15.72], [-6.37, -12.74, 17.98], [-4.78, -11.15, 17.98], [-4.78, -11.15, 20.23], [-6.37, -12.74, 20.23], [-6.37, -12.74, 22.48], [-4.77, -11.13, 22.48], [-4.78, -11.14, 24.72], [-6.39, -12.74, 24.71], [-3.18, -0.1, 27.01], [-4.76, -11.06, 26.86], [-7.96, -11.15, 6.83], [-6.37, -0.0, 6.8], [-9.55, -12.74, 9.0], [-7.96, -11.15, 8.99], [-7.96, -11.15, 11.22], [0.0, 0.0, 11.22], [-3.18, -12.74, 13.47], [-7.96, -11.15, 13.47], [-7.96, -11.15, 15.72], [-3.18, -12.74, 15.72], [-9.55, -12.74, 17.98], [-7.96, -11.15, 17.98], [-7.96, -11.15, 20.23], [-9.55, -12.74, 20.23], [-9.55, -12.74, 22.47], [-7.96, -11.15, 22.48], [-7.95, -11.17, 24.75], [-3.18, -12.72, 24.74], [-3.26, -12.71, 26.92], [-7.98, -11.24, 27.03], [-6.77, -2.69, 50.74], [-3.4, -4.51, 50.8], [-3.48, -0.91, 50.47], [-6.98, -6.46, 50.53], [-6.88, -9.73, 50.4], [-3.32, -8.04, 50.35], [-5.8, -4.5, 50.05], [-5.58, -8.02, 50.01], [-5.58, -1.15, 49.79], [-8.84, -9.84, 49.78], [-6.01, -11.85, 49.7], [-2.54, -6.06, 49.82], [-2.43, -2.73, 49.87], [-8.16, -11.77, 49.5], [-4.49, -10.38, 49.52], [-1.17, -0.46, 49.16], [-4.66, -6.09, 49.09], [-4.74, -2.97, 48.97], [-1.4, -4.47, 48.93], [-5.74, -8.25, 47.94], [-8.69, -9.64, 47.79], [-2.47, -6.66, 47.76], [-6.01, -11.87, 47.65], [-2.6, -2.21, 47.56], [-5.49, -0.83, 47.36], [-4.73, -9.95, 47.17], [-4.5, -6.53, 47.07], [-1.28, -0.7, 47.11], [-4.59, -2.71, 46.99], [-7.96, -11.53, 46.92], [-1.62, -4.57, 46.87], [-7.6, -8.07, 46.77], [-3.82, -4.61, 46.63], [-6.55, -3.07, 46.38], [-6.39, -6.14, 46.39], [-3.69, -11.54, 46.31], [-3.96, -8.26, 46.05], [-6.63, -9.86, 45.96], [-1.57, -0.89, 45.1], [-4.25, -2.51, 45.01], [-7.69, -11.97, 44.78], [-1.76, -4.64, 44.69], [-7.93, -7.71, 44.68], [-4.31, -6.16, 44.44], [-6.93, -2.67, 44.29], [-6.52, -6.17, 44.23], [-3.43, -11.96, 44.13], [-3.51, -8.07, 44.08], [-6.89, -10.08, 43.98], [-3.64, -4.23, 44.01], [-3.45, -0.82, 43.9], [-2.65, -9.94, 43.75], [-5.5, -8.55, 43.54], [-5.38, -11.51, 43.41], [-5.68, -4.13, 43.34], [-5.94, -1.1, 43.22], [-2.45, -2.6, 43.13], [-6.74, -6.31, 42.17], [-3.25, -7.81, 42.08], [-3.51, -4.77, 41.96], [-7.0, -10.13, 41.9], [-3.69, -0.36, 41.76], [-3.36, -11.7, 41.55], [-5.74, -8.09, 41.4], [-5.55, -4.67, 41.29], [-5.49, -11.57, 41.32], [-5.69, -0.84, 41.23], [-2.58, -9.69, 41.18], [-2.68, -2.74, 41.07], [-2.27, -6.23, 41.01], [-4.89, -2.75, 40.86], [-1.27, -1.19, 40.62], [-7.44, -4.26, 40.61], [-4.69, -9.67, 40.53], [-4.95, -6.4, 40.29], [-7.63, -8.01, 40.2], [-5.79, -11.78, 39.33], [-5.29, -0.65, 39.24], [-8.73, -10.12, 39.0], [-2.8, -2.79, 38.92], [-2.6, -5.86, 38.91], [-5.35, -4.3, 38.67], [-1.6, -0.82, 38.52], [-1.19, -4.31, 38.46], [-4.47, -10.1, 38.35], [-4.55, -6.21, 38.31], [-7.93, -8.22, 38.21], [-4.69, -2.38, 38.24], [-7.68, -11.7, 38.13], [-3.69, -8.09, 37.98], [-6.54, -6.7, 37.77], [-6.42, -9.66, 37.64], [-6.72, -2.28, 37.57], [-3.8, -11.98, 37.45], [-3.49, -0.74, 37.36], [-1.42, -4.45, 36.4], [-4.29, -5.95, 36.31], [-4.56, -2.92, 36.19], [-8.04, -8.28, 36.12], [-7.92, -11.24, 35.99], [-4.4, -9.85, 35.78], [-6.79, -6.23, 35.63], [-6.59, -2.82, 35.52], [-6.53, -9.71, 35.54], [-3.54, -11.72, 35.46], [-3.62, -7.83, 35.41], [-3.72, -0.88, 35.3], [-3.31, -4.38, 35.24], [-5.93, -0.89, 35.09], [-5.49, -12.07, 34.85], [-2.11, -2.41, 34.84], [-5.73, -7.82, 34.76], [-5.99, -4.55, 34.52], [-2.3, -6.16, 34.43], [-6.78, -9.9, 33.54], [-3.02, -11.54, 33.52], [-3.39, -8.28, 33.23], [-3.86, -0.84, 33.14], [-3.68, -3.91, 33.2], [-6.42, -2.46, 32.94], [-5.88, -11.7, 32.73], [-2.27, -2.41, 32.72], [-5.51, -8.26, 32.5], [-5.59, -4.33, 32.59], [-2.54, -6.47, 32.41], [-5.76, -0.54, 32.51], [-8.69, -9.87, 32.43], [-4.67, -6.21, 32.23], [-7.56, -4.98, 31.97], [-7.57, -8.05, 31.66], [-1.41, -0.42, 31.89], [-4.64, -10.22, 31.72], [-7.7, -11.44, 31.46], [-2.49, -2.56, 30.68], [-5.33, -4.07, 30.65], [-5.61, -1.01, 30.55], [-2.68, -6.5, 30.24], [-2.73, -9.47, 29.38], [-5.26, -8.03, 30.26], [-1.47, -4.42, 29.85], [-1.32, -1.05, 29.86], [-7.56, -7.94, 29.49], [-4.64, -9.96, 29.74], [-4.67, -5.93, 29.89], [-7.96, -11.58, 29.37], [-4.47, -2.44, 29.53], [-3.79, -11.93, 29.26], [-6.54, -9.91, 29.12], [-3.18, -0.4, 29.16], [-6.63, -6.08, 29.11], [-6.81, -2.73, 28.96], [-3.35, -4.21, 28.85]], "largest_force_eV_per_A": 0.015}, "notes_on_the_results": {"warnings": ["The slab of In₄Sn₃O₁₂ carries a field, by which its levels are put 0.29 eV lower at the interface than in its middle. The values are less sure for that.", "In r²SCAN's narrower gaps the two crystals' bands overlap, so charge that passes between them may make the offsets too small."]}, "run_times": ["structure search with the learned potential PET-MAD and D3 (312 atoms): 1,268 s on 16 vCPUs (AMD EPYC).", "r²SCAN+rVV10 potentials and edges of a bulk crystal in our DFT code, 2 runs (2 to 38 atoms): 3 to 14 s each on 16 vCPUs (AMD EPYC).", "HSE06 band edges of a bulk crystal in our DFT code (2 atoms): 4 s on 16 vCPUs (AMD EPYC).", "HSE06 band edges of a bulk crystal in our DFT code (38 atoms): 17 s on 60 vCPUs (AMD EPYC).", "r²SCAN+rVV10 relaxation of a slab in our DFT code, 2 runs (312 atoms): 754 to 885 s each on 60 vCPUs (Intel Xeon).", "r²SCAN+rVV10 single point of a slab in our DFT code, 2 runs (312 atoms): 295 to 472 s each on 60 vCPUs (Intel Xeon).", "r²SCAN+rVV10 relaxation of a slab in our DFT code, 3 runs (152 to 160 atoms): 320 to 516 s each on 16 vCPUs (Intel Xeon).", "r²SCAN+rVV10 single point of a slab in our DFT code, 3 runs (152 to 160 atoms): 126 to 208 s each on 16 vCPUs (Intel Xeon)."]}